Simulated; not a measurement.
{"formula": "CsNa(NH2)2", "space_group": "P3_221", "property": "effective masses", "method": {"name": "r²SCAN without spin–orbit coupling or phonons, as the bare bands' conductivity masses, averaged over each edge's carriers at 300 K", "program": "The DFT code and BoltzTraP2 26.3.1", "known_error": "We have no test on bands as narrow as its holes', whose masses depend strongly on the functional, and whose real carriers often hop as small polarons, while in our tests the electrons' masses of 12 semiconductors were 8% off HSE06's."}, "notes": ["A carrier's mass is the harmonic mean over directions.", "The distance to the next band is the least at one k-point, among the states within 0.1 eV of the edge.", "A density-of-states mass gives the effective density of states at 300 K, and can lie under the conductivity mass where a band isn't parabolic.", "The remaining notes are on the crystal's structure and ground state.", "The gap in r²SCAN is typically 20 to 30% too narrow, by our tests."], "caution": "The crystal's structure or ground state is in some doubt; see the notes after the results.", "structure": {"cell": {"a": 6.57, "c": 9.156}, "sites": [["Cs", "3a", 0.4813, 0, "2/3"], ["Na", "3b", 0.9725, 0, "1/6"], ["N", "6c", 0.1006, 0.7853, 0.0273], ["H", "6c", 0.0801, 0.6425, 0.9704], ["H", "6c", 0.1364, 0.4084, 0.727]], "relaxed_in": "r²SCAN", "starting_structure": "a guess, made by putting other elements into another crystal's structure, and relaxing or resizing it with learned potentials"}, "values": {"electron_mass_mₑ": 0.44, "electron_density_of_states_mass_mₑ": 0.43, "effective_density_of_conduction_states_at_300_K_per_cm3": 7.2e+18, "conduction_bottom_at": "Γ", "distance_to_the_next_conduction_band_eV": 1.51, "hole_mass_mₑ": 21, "hole_masses_by_direction_mₑ": {"in the ab plane": 27, "along c": 15}, "hole_density_of_states_mass_mₑ": 15, "effective_density_of_valence_states_at_300_K_per_cm3": 1.5e+21, "valence_top_at": "K", "distance_to_the_next_valence_band_eV": 0.0}, "ground_state": {"method": "r²SCAN", "program": "dft", "energy_above_hull_meV_per_atom": 0, "magnetic_order": "none"}, "notes_on_the_results": {"notes": ["The remaining notes are on the crystal's structure and ground state.", "The crystal's relaxation moved far from the starting structure."]}, "run_times": {"this_property": ["r²SCAN single point with band energies, 5 runs (24 atoms, 36 k-points): from 7 s (bands at 31 k-points) to 41 s (bands at 320 k-points) on 16 vCPUs, summing to 94 s.", "BoltzTraP2, band interpolation and Boltzmann transport (24 atoms, 6 bands, 193 irreducible k-points): 6 s on 4 vCPUs (Intel Xeon).", "Together these used 25 vCPU-minutes."]}}